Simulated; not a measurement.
{"material": "Fm-3m SnTe(111) on P-3m1 MgAl₂C₂(0001)", "family": "junctions of semiconductors and insulators", "design": {"substrate": "MgAl2C2", "film": "SnTe", "fit": 1}, "method": "One abrupt interface between two stoichiometric slabs in vacuum, at 0 K, with the film strained to the substrate. Indices are on the axes of each space group's standard setting. Each crystal was relaxed beforehand in r²SCAN+rVV10 in VASP. The learned potential PET-MAD ranked its faces and endings, and with D3 chose the arrangement, and but for magnetic metals and some other magnets set the film's thinning and inner displacements and each slab's far face, which DFT holds as they are. r²SCAN+rVV10 in our DFT code (PAW, 480 eV, dipole correction) relaxed up to 6 Å on each side of the interface, and the same atoms of each slab alone, for up to three pairs of endings. The values are those of the pair with the highest work of separation less the cost of its two cuts, which is the potential's less what the bare slabs gain in DFT. Band edges are those of the unstrained bulk crystals in HSE06, plus any spin–orbit shift, lined up by the atoms' potentials in each slab's middle, and followed to the interface along any field there. The spin–orbit shifts of SnTe are HSE06's own, on that build. They're how far the whole zone's edges move, against the mean potential, when the coupling is turned on.", "check_against_measurements": {"summary": "The valence offsets were compared with published measurements on 103 pairs, whatever face was measured, and the conduction offsets on 40, many of them derived from measured gaps. They were 0.91 and 0.93 eV off (root mean square). Half of the valence offsets were within 0.38 eV, but 19 missed by over 1 eV, and the worst by 3.9 eV. Sorted afterwards, those with a face that is said to be made neutral by a partly filled plane, or with a warning of a field, did no better than predicting no change, and those with a gap of over 6 eV were about 1.2 eV off. The work and the dipole are unchecked. About a fifth of the library was added after this comparison: most of its magnets, ordered alloys and semimetals, every crystal of over 24 atoms, and those with Pr, Nd or a noble gas.", "properties": {"valence offset": {"bar": "missed, with a mean error in a change of 0.92 eV, against a bar of 0.35 and 1.76 for predicting no change", "least_change_taken_as_resolved": "0.95 eV"}, "conduction offset": {"bar": "missed, with a mean error in a change of 0.70 eV, against a bar of 0.35 and 1.42 for predicting no change", "least_change_taken_as_resolved": "0.95 eV"}}}, "known_limit": "Our DFT code often warns that a k-mesh, which is shifted off Γ, lacks the crystal's symmetry. For 107 bulk crystals with that warning, the HSE06 gaps were within 0.1 eV of VASP's. Its effect on the slabs is untested.", "warnings": ["Nothing tests how far the two crystals would react in time, or whether this interface could be grown. Other faces, endings or oxygen contents can give very different values."], "caution": "Some of these results are doubtful; see the notes after them.", "substrate": {"formula": "MgAl2C2", "space_group": "P-3m1", "lattice_lengths_A": [3.366, 3.366, 5.76], "face": "(0001)", "cells_in_the_ending": 1, "outer_planes_before_relaxing": "Al, C at 0.5 Å, Mg at 2.0 Å", "on_the_relaxed_bare_face": "each element's outermost atom lies at a depth of 0.0 Å for Al, 0.4 Å for C and 2.0 Å for Mg", "hse06_gap_eV": 2.5, "r2scan_rvv10_gap_without_spin_orbit_coupling_eV": 2.13, "spin_orbit_coupling_included": false, "bare_ionisation_energy_eV": 4.26, "bare_electron_affinity_eV": 1.76}, "film": {"formula": "SnTe", "space_group": "Fm-3m", "lattice_lengths_A": [6.337, 6.337, 6.337], "face": "(111)", "cells_in_the_ending": 2, "outer_planes_before_relaxing": "Sn, Te₂ at 1.8 Å", "on_the_relaxed_bare_face": "each element's outermost atom lies at a depth of 0.0 Å for Sn and 1.4 Å for Te", "note": "The lattice lengths are the unstrained crystal's, and the bare levels the strained film's.", "hse06_gap_eV": null, "r2scan_rvv10_gap_without_spin_orbit_coupling_eV": 0.06, "spin_orbit_coupling_included": true, "bare_ionisation_energy_eV": null, "bare_electron_affinity_eV": null}, "fit": "4 cells of SnTe(111) on 7 of MgAl₂C₂(0001), with [1-10] along [5-4-10], in 68.7 Å² and 196 atoms; the film is strained by −0.6% and −0.6% in the plane and +0.8% along its normal", "values": {"valence_offset_eV": null, "conduction_offset_eV": null, "work_of_separation_J_per_m2": 0.45, "shortest_distance_across_A": 2.79, "interface_dipole_eV": 0.32, "alignment": null}, "standard_errors": {}, "definitions": {"valence_offset_eV": "The film's valence edge less the substrate's.", "conduction_offset_eV": "The film's conduction edge less the substrate's.", "work_of_separation_J_per_m2": "The energy to part the interface into two relaxed slabs, with the film still strained.", "shortest_distance_across_A": "The shortest distance between an atom of the substrate and one of the film.", "interface_dipole_eV": "How far joining raises the film's levels against the substrate's, from where a common vacuum level puts them."}, "search": ["the learned potential PET-MAD, with D3's dispersion, relaxed 32 placings, and has a work of separation of 0.45 J/m² for this one", "MgAl₂C₂ ends, before relaxing and in one cell of its face, in Al, C at 0.5 Å, Mg at 2.0 Å", "SnTe(111) is made neutral by a partly filled outer plane, and ends, before relaxing and in 2 cells of its face, in Sn, Te₂ at 1.8 Å"], "other_endings": [], "bonding": "shortest distance across 2.79 Å (Sn–Al, the film's atom first); contacts within 1.17 times their covalent radii and 0.7 Å of both atoms' shortest: Sn–Al 2.9 per nm² at 2.79–2.82 Å", "structure": {"cell_A": [[-1.683, 8.746, 0.0], [-6.732, -5.83, 0.0], [0.0, 0.0, 64.0]], "symbols": "Al C Mg C Al Al C Mg C Al Al C Mg C Al Al C Mg C Al Al C Mg C Al Al C Mg C Al Al C Mg C Al Al C Mg C Al Al C Mg C Al Al C Mg C Al Al C Mg C Al Al C Mg C Al Al C Mg C Al Al C Mg C Al Al C Mg C Al Al C Mg C Al Al C Mg C Al Al C Mg C Al Al C Mg C Al Al C Mg C Al Al C Mg C Al Al C Mg C Al Al C Mg C Al Al C Mg C Al Al C Mg C Al Al C Mg C Al Al C Mg C Al Al C Mg C Al Sn Te Te Sn Sn Te Te Sn Sn Te Te Sn Sn Te Te Sn Sn Te Te Sn Sn Te Te Sn Sn Te Te Sn Sn Te Te Sn Sn Te Te Sn Sn Te Te Sn Sn Te Te Sn Sn Te Te Sn Sn Te Te Sn Sn Te Te Sn", "substrate_atoms": 140, "positions_from_the_learned_potential_A": [[-3.37, -1.94, 7.42], [-5.05, -0.97, 7.85], [-5.05, -2.91, 9.43], [-3.37, -1.94, 10.99], [-5.05, -0.97, 11.45], [-3.37, -1.94, 13.18], [-5.05, -0.97, 13.65], [-5.05, -2.92, 15.2], [-3.37, -1.94, 16.75], [-5.05, -0.97, 17.22], [-3.37, -1.94, 18.94], [-5.05, -0.97, 19.41], [-5.05, -2.92, 20.96], [-3.37, -1.94, 22.51], [-5.05, -0.97, 22.98], [-3.37, -1.94, 24.73], [-5.06, -0.97, 25.16], [-5.05, -2.91, 26.75], [-3.35, -1.94, 28.22], [-5.03, -0.98, 28.77], [-5.05, 0.98, 7.42], [-6.73, 1.95, 7.85], [-6.73, 0.0, 9.43], [-5.05, 0.97, 10.99], [-6.73, 1.94, 11.45], [-5.05, 0.97, 13.18], [-6.73, 1.94, 13.65], [-6.73, 0.0, 15.2], [-5.05, 0.97, 16.75], [-6.73, 1.94, 17.22], [-5.05, 0.97, 18.94], [-6.73, 1.94, 19.41], [-6.73, 0.0, 20.96], [-5.05, 0.97, 22.51], [-6.73, 1.94, 22.98], [-5.05, 0.97, 24.72], [-6.73, 1.94, 25.15], [-6.71, -0.01, 26.74], [-5.04, 0.99, 28.27], [-6.74, 1.94, 28.72], [-1.68, 0.98, 7.42], [-3.37, 1.95, 7.85], [-3.37, 0.0, 9.43], [-1.68, 0.97, 10.99], [-3.37, 1.94, 11.45], [-1.68, 0.97, 13.18], [-3.37, 1.94, 13.65], [-3.37, 0.0, 15.2], [-1.68, 0.97, 16.75], [-3.37, 1.94, 17.22], [-1.68, 0.97, 18.94], [-3.37, 1.94, 19.41], [-3.37, 0.0, 20.96], [-1.68, 0.97, 22.51], [-3.37, 1.94, 22.98], [-1.68, 0.97, 24.72], [-3.36, 1.94, 25.16], [-3.37, 0.03, 26.78], [-1.69, 0.97, 28.33], [-3.36, 1.97, 28.89], [-3.37, 3.89, 7.42], [-5.05, 4.86, 7.85], [-5.05, 2.92, 9.43], [-3.37, 3.89, 10.99], [-5.05, 4.86, 11.45], [-3.37, 3.89, 13.18], [-5.05, 4.86, 13.65], [-5.05, 2.92, 15.2], [-3.37, 3.89, 16.75], [-5.05, 4.86, 17.22], [-3.37, 3.89, 18.94], [-5.05, 4.86, 19.41], [-5.05, 2.92, 20.96], [-3.37, 3.89, 22.51], [-5.05, 4.86, 22.98], [-3.37, 3.89, 24.72], [-5.05, 4.86, 25.15], [-5.01, 2.9, 26.77], [-3.35, 3.89, 28.26], [-5.04, 4.87, 28.74], [-6.73, 3.89, 7.42], [-6.73, -3.88, 7.85], [-6.73, -5.83, 9.43], [-6.73, 3.89, 10.99], [-6.73, -3.89, 11.45], [-6.73, 3.89, 13.18], [-6.73, -3.89, 13.65], [0.0, 0.0, 15.2], [-6.73, 3.89, 16.75], [-6.73, -3.89, 17.22], [-6.73, 3.89, 18.94], [-6.73, -3.89, 19.41], [0.0, 0.0, 20.96], [-6.73, 3.89, 22.51], [-6.73, -3.89, 22.98], [-6.72, 3.89, 24.73], [-6.73, -3.89, 25.16], [-0.0, 0.02, 26.73], [-6.74, 3.88, 28.25], [-6.74, -3.9, 28.76], [-6.73, -1.94, 7.42], [-1.68, 4.86, 7.85], [-1.68, 2.92, 9.43], [-6.73, -1.94, 10.99], [-1.68, 4.86, 11.45], [-6.73, -1.94, 13.18], [-1.68, 4.86, 13.65], [-1.68, 2.92, 15.2], [-6.73, -1.94, 16.75], [-1.68, 4.86, 17.22], [-6.73, -1.94, 18.94], [-1.68, 4.86, 19.41], [-1.68, 2.92, 20.96], [-6.73, -1.94, 22.51], [-1.68, 4.86, 22.98], [-6.74, -1.95, 24.72], [-1.68, 4.86, 25.16], [-1.72, 2.9, 26.78], [-6.73, -1.96, 28.31], [-1.68, 4.85, 28.75], [-1.68, 6.81, 7.42], [-1.68, -0.97, 7.85], [-3.37, 5.83, 9.43], [-1.68, 6.8, 10.99], [-1.68, -0.97, 11.45], [-1.68, 6.8, 13.18], [-1.68, -0.97, 13.65], [-3.37, 5.83, 15.2], [-1.68, 6.8, 16.75], [-1.68, -0.97, 17.22], [-1.68, 6.8, 18.94], [-1.68, -0.97, 19.41], [-3.37, 5.83, 20.96], [-1.68, 6.8, 22.51], [-1.68, -0.97, 22.98], [-1.68, 6.8, 24.72], [-1.68, -0.97, 25.15], [-3.37, 5.82, 26.74], [-1.68, 6.79, 28.32], [-1.68, -0.98, 28.73], [-5.26, -2.46, 56.58], [-2.85, -1.99, 55.03], [-6.15, -4.9, 55.11], [-1.92, 7.25, 53.03], [-5.28, 4.34, 53.34], [-5.37, -2.48, 51.28], [-2.79, 4.82, 51.36], [-2.8, -1.99, 49.47], [-6.17, -4.91, 49.47], [-1.96, 7.24, 47.63], [-5.33, 4.33, 47.63], [-5.33, -2.48, 45.78], [-2.8, 4.81, 45.78], [-2.8, -1.99, 43.94], [-6.17, -4.91, 43.94], [-1.96, 7.24, 42.1], [-5.33, 4.33, 42.1], [-5.33, -2.48, 40.25], [-2.8, 4.81, 40.25], [-2.8, -1.99, 38.41], [-6.17, -4.91, 38.41], [-1.94, 7.25, 36.33], [-5.31, 4.35, 36.59], [-5.42, -2.51, 34.57], [-2.88, 4.77, 34.87], [-2.74, -1.98, 32.91], [-6.15, -4.88, 32.62], [-5.34, 4.38, 31.38], [-6.1, 1.92, 56.58], [-3.69, 2.38, 55.03], [-6.99, -0.52, 55.11], [-1.08, 2.88, 53.03], [-4.44, -0.03, 53.34], [-6.21, 1.89, 51.28], [-1.95, 0.44, 51.36], [-3.64, 2.38, 49.47], [-7.01, -0.53, 49.47], [-1.12, 2.87, 47.63], [-4.48, -0.05, 47.63], [-6.17, 1.9, 45.78], [-1.96, 0.44, 45.78], [-3.64, 2.38, 43.94], [-7.01, -0.53, 43.94], [-1.12, 2.87, 42.1], [-4.48, -0.05, 42.1], [-6.17, 1.9, 40.25], [-1.96, 0.44, 40.25], [-3.64, 2.38, 38.41], [-7.01, -0.53, 38.41], [-1.13, 2.87, 36.54], [-4.44, -0.06, 36.52], [-6.29, 1.86, 34.41], [-2.04, 0.45, 34.79], [-3.48, 2.18, 31.91], [-7.14, -0.57, 32.84], [-4.68, -0.39, 31.4]], "relaxed_positions_A": [[-3.37, -1.94, 7.42], [-5.05, -0.97, 7.85], [-5.05, -2.91, 9.43], [-3.37, -1.94, 10.99], [-5.05, -0.97, 11.45], [-3.37, -1.94, 13.18], [-5.05, -0.97, 13.65], [-5.05, -2.92, 15.2], [-3.37, -1.94, 16.75], [-5.05, -0.97, 17.22], [-3.37, -1.94, 18.94], [-5.05, -0.97, 19.41], [-5.05, -2.92, 20.96], [-3.37, -1.94, 22.51], [-5.05, -0.97, 22.98], [-3.37, -1.94, 24.72], [-5.05, -0.97, 25.18], [-5.05, -2.92, 26.73], [-3.35, -1.94, 28.26], [-5.04, -0.98, 28.73], [-5.05, 0.98, 7.42], [-6.73, 1.95, 7.85], [-6.73, 0.0, 9.43], [-5.05, 0.97, 10.99], [-6.73, 1.94, 11.45], [-5.05, 0.97, 13.18], [-6.73, 1.94, 13.65], [-6.73, 0.0, 15.2], [-5.05, 0.97, 16.75], [-6.73, 1.94, 17.22], [-5.05, 0.97, 18.94], [-6.73, 1.94, 19.41], [-6.73, 0.0, 20.96], [-5.05, 0.97, 22.51], [-6.73, 1.94, 22.98], [-5.05, 0.97, 24.72], [-6.73, 1.94, 25.17], [-6.75, -0.0, 26.73], [-5.05, 0.99, 28.32], [-6.75, 1.95, 28.73], [-1.68, 0.98, 7.42], [-3.37, 1.95, 7.85], [-3.37, 0.0, 9.43], [-1.68, 0.97, 10.99], [-3.37, 1.94, 11.45], [-1.68, 0.97, 13.18], [-3.37, 1.94, 13.65], [-3.37, 0.0, 15.2], [-1.68, 0.97, 16.75], [-3.37, 1.94, 17.22], [-1.68, 0.97, 18.94], [-3.37, 1.94, 19.41], [-3.37, 0.0, 20.96], [-1.68, 0.97, 22.51], [-3.37, 1.94, 22.98], [-1.68, 0.97, 24.71], [-3.37, 1.94, 25.18], [-3.35, -0.0, 26.74], [-1.69, 0.97, 28.33], [-3.35, 1.96, 28.75], [-3.37, 3.89, 7.42], [-5.05, 4.86, 7.85], [-5.05, 2.92, 9.43], [-3.37, 3.89, 10.99], [-5.05, 4.86, 11.45], [-3.37, 3.89, 13.18], [-5.05, 4.86, 13.65], [-5.05, 2.92, 15.2], [-3.37, 3.89, 16.75], [-5.05, 4.86, 17.22], [-3.37, 3.89, 18.94], [-5.05, 4.86, 19.41], [-5.05, 2.92, 20.96], [-3.37, 3.89, 22.51], [-5.05, 4.86, 22.98], [-3.37, 3.89, 24.71], [-5.05, 4.86, 25.17], [-5.04, 2.92, 26.73], [-3.35, 3.89, 28.28], [-5.03, 4.87, 28.73], [-6.73, 3.89, 7.42], [-6.73, -3.88, 7.85], [-6.73, -5.83, 9.43], [-6.73, 3.89, 10.99], [-6.73, -3.89, 11.45], [-6.73, 3.89, 13.18], [-6.73, -3.89, 13.65], [0.0, 0.0, 15.2], [-6.73, 3.89, 16.75], [-6.73, -3.89, 17.22], [-6.73, 3.89, 18.94], [-6.73, -3.89, 19.41], [0.0, 0.0, 20.96], [-6.73, 3.89, 22.51], [-6.73, -3.89, 22.98], [-6.73, 3.89, 24.71], [-6.73, -3.89, 25.17], [-0.01, 0.0, 26.73], [-6.74, 3.89, 28.28], [-6.74, -3.89, 28.76], [-6.73, -1.94, 7.42], [-1.68, 4.86, 7.85], [-1.68, 2.92, 9.43], [-6.73, -1.94, 10.99], [-1.68, 4.86, 11.45], [-6.73, -1.94, 13.18], [-1.68, 4.86, 13.65], [-1.68, 2.92, 15.2], [-6.73, -1.94, 16.75], [-1.68, 4.86, 17.22], [-6.73, -1.94, 18.94], [-1.68, 4.86, 19.41], [-1.68, 2.92, 20.96], [-6.73, -1.94, 22.51], [-1.68, 4.86, 22.98], [-6.73, -1.94, 24.71], [-1.68, 4.86, 25.17], [-1.68, 2.93, 26.74], [-6.73, -1.95, 28.31], [-1.67, 4.86, 28.76], [-1.68, 6.81, 7.42], [-1.68, -0.97, 7.85], [-3.37, 5.83, 9.43], [-1.68, 6.8, 10.99], [-1.68, -0.97, 11.45], [-1.68, 6.8, 13.18], [-1.68, -0.97, 13.65], [-3.37, 5.83, 15.2], [-1.68, 6.8, 16.75], [-1.68, -0.97, 17.22], [-1.68, 6.8, 18.94], [-1.68, -0.97, 19.41], [-3.37, 5.83, 20.96], [-1.68, 6.8, 22.51], [-1.68, -0.97, 22.98], [-1.68, 6.8, 24.71], [-1.68, -0.97, 25.17], [-3.35, 5.83, 26.74], [-1.68, 6.8, 28.31], [-1.67, -0.98, 28.75], [-5.28, -2.51, 56.48], [-2.87, -2.05, 54.93], [-6.18, -4.95, 55.02], [-1.94, 7.19, 52.93], [-5.3, 4.29, 53.24], [-5.39, -2.54, 51.18], [-2.81, 4.76, 51.26], [-2.82, -2.05, 49.37], [-6.19, -4.96, 49.37], [-1.98, 7.19, 47.53], [-5.35, 4.27, 47.53], [-5.35, -2.53, 45.68], [-2.82, 4.76, 45.68], [-2.82, -2.05, 43.84], [-6.19, -4.96, 43.84], [-1.98, 7.19, 42.0], [-5.35, 4.27, 42.0], [-5.35, -2.53, 40.15], [-2.82, 4.76, 40.15], [-2.82, -2.05, 38.31], [-6.19, -4.96, 38.31], [-1.97, 7.19, 36.45], [-5.35, 4.27, 36.5], [-5.43, -2.53, 34.48], [-2.87, 4.78, 34.81], [-2.72, -2.03, 32.89], [-6.22, -4.96, 32.69], [-5.39, 4.3, 31.44], [-6.13, 1.86, 56.48], [-3.71, 2.33, 54.93], [-7.02, -0.58, 55.02], [-1.1, 2.82, 52.93], [-4.46, -0.08, 53.24], [-6.23, 1.84, 51.18], [-1.97, 0.39, 51.26], [-3.67, 2.33, 49.37], [-7.03, -0.59, 49.37], [-1.14, 2.81, 47.53], [-4.51, -0.1, 47.53], [-6.19, 1.84, 45.68], [-1.98, 0.38, 45.68], [-3.67, 2.33, 43.84], [-7.03, -0.59, 43.84], [-1.14, 2.81, 42.0], [-4.51, -0.1, 42.0], [-6.19, 1.84, 40.15], [-1.98, 0.38, 40.15], [-3.67, 2.33, 38.31], [-7.03, -0.59, 38.31], [-1.12, 2.81, 36.51], [-4.5, -0.09, 36.48], [-6.27, 1.84, 34.43], [-2.04, 0.39, 34.79], [-3.6, 2.27, 32.63], [-7.14, -0.6, 32.78], [-4.62, -0.21, 31.41]], "largest_force_eV_per_A": 0.072}, "notes_on_the_results": {"warnings": ["SnTe's bare levels, and so the dipole, are those of its partly filled plane, and may be far from a real surface's. So may the line-up, where the crystals hardly bond.", "Over the whole zone, and with spin–orbit coupling, HSE06 leaves SnTe next to no gap, so it has no band edges to line up."], "why_null": "Values of hse06_gap_eV, bare_ionisation_energy_eV, bare_electron_affinity_eV, valence_offset_eV, conduction_offset_eV and alignment that aren't known to be sound are left out."}, "run_times": ["structure search with the learned potential PET-MAD and D3 (196 atoms): 316 s on 16 vCPUs (AMD EPYC).", "r²SCAN+rVV10 potentials and edges of a bulk crystal in our DFT code, 2 runs (2 to 5 atoms): 4 s each on 16 vCPUs (AMD EPYC).", "HSE06 band edges of a bulk crystal in our DFT code, 2 runs (2 to 5 atoms): 4 to 6 s each on 16 vCPUs (AMD EPYC).", "r²SCAN+rVV10 relaxation of a slab in our DFT code, 3 runs (56 to 196 atoms): 63 to 1,042 s each on 16 vCPUs (Intel Xeon).", "r²SCAN+rVV10 single point of a slab in our DFT code, 3 runs (56 to 196 atoms): 111 to 848 s each on 16 vCPUs (Intel Xeon).", "HSE06 band edges of MgAl₂C₂, at listed points and over the zone, in our DFT code (5 atoms): 12 s on 16 vCPUs (Intel Xeon).", "HSE06 band edges of SnTe, at listed points and over the zone, in our DFT code (2 atoms): 7 s on 16 vCPUs (AMD EPYC).", "HSE06 band edges of SnTe over the zone, without and with spin–orbit coupling, each started from r²SCAN, in our DFT code (2 atoms): 16 s on 16 vCPUs (Intel Xeon)."]}